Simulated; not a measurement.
{"property": "binding of a point defect to a dislocation", "host": "Ta", "host_structure": "bcc", "dislocation": "1/2⟨111⟩ screw dislocation", "burgers_vector": "1/2⟨111⟩, 2.84 Å long", "line": "⟨111⟩", "defect": "Ni in place of Ta", "series": ["Substitutes for Ta, and its vacancy, at the 1/2⟨111⟩ screw dislocation in Ta, by defect", "Ni in place of Ta at the dislocations of Ta, by dislocation", "Substitutional Ni at the 1/2⟨111⟩ screw dislocation in bcc elements, by host"], "definition": "The defect's energy in the perfect crystal less that at its best place found at the core, each over the same cell without it, so that a positive value means attraction. The defect is defined by the atoms added and removed, and may take any shape.", "cell": "A periodic cell of 405 atoms, 8.5 Å long along the line, has two straight dislocations of opposite sign. Each lies 20 Å from the nearest other, and the cell was strained to cancel its mean normal stresses across the line, which leaves shear stresses of up to 0.2 GPa. One dislocation takes the defect.", "method": "Plane-wave PAW DFT in our DFT code, at 0 K, with no vibrations or spin–orbit coupling. Every run has a cutoff of 330 eV (the middle of its fade, and below the program's default for many elements), with our DFT code's larger frozen core for Ta, and Gaussian smearing of 0.25 eV. PBEsol relaxed the structures, at its own lattice. The values in r²SCAN and RPBE are single points on those, scaled to each one's own volume. Each supercell's energy follows our DFT code's search for lower electronic states, magnetic ones included. The reference is a perfect supercell of 216 atoms with the same length along the line. Forces are under 0.02 eV/Å, with the atoms over 11 Å across the line from the defect held, on a 1×1×2 k-mesh that is shifted by a quarter step. Half-shifted meshes of 2×2×7 and 3×3×7 in the two cells, run from the same moments with no new search, change PBEsol's binding by -0.02 eV, which is added to each method's value. They also decide between places within 0.08 eV.", "search": "At the core the learned potential PET-OMat made 29 relaxations, from unlike sites and from random leaps. DFT relaxed 4 structures: the lowest of those and some sites picked for their strain or bonding. The perfect crystal was searched likewise, with 1 in DFT.", "known_errors": "This kind of calculation narrowly missed its check against measurements. r²SCAN gave 9 of 13 bindings within a factor of 1.5 (median error 18%), while H in Al, N in Fe, O in Ta and Ag in Al were 36 to 70% too weak. Differences between like cases had 13 of 16 signs right, but a median error of 53%, where 50% was allowed. That covers only the hosts Al, Fe, Ni, Cu, Ag, Ta and W. In a test with embedded-atom potentials, this cell bound a vacancy 1% more strongly in W and 7% more strongly in Fe than a cell over twice as wide. In 5 DFT repeats, a line at least half as long again changed the binding by 0.015 eV (3%) on average. In 11 random cases, a search twice as wide and from another seed changed none by over 0.03 eV (3%). On nine bindings in Al, Cu, Mo and W, eight of them in smaller cells, r²SCAN in VASP differed by 0.012 eV (2%) on average, and by at most 0.035 eV (9%). On 27 in Al, Nb and Ta it differed by 0.029 eV (4%) on average, and most for Fe, whose moments differed too: by 0.12 eV (14%) in Ta, and by 0.23 eV in Nb, where our DFT code found no binding. In 58 tests of r²SCAN, PBEsol and RPBE on small cells, these settings gave forces within 0.5% of those at 600 eV with the default cores.", "binding_energy_eV": {"PBEsol": 0.15, "r²SCAN": 0.16, "RPBE": 0.15}, "agreement": "All find attraction. They span 0.01 eV, or 7% of their mean size.", "by_place": {"about": "PBEsol's binding at each unlike place that it relaxed, on the relaxations' mesh, plus the finer meshes' change of the best place's binding. So the other rows can be 0.1 eV off.", "columns": ["x from the core's middle (Å)", "y", "the clean site's volume (% over the crystal's)", "nearest atoms", "binding (eV)"], "rows": [[2.7, 1.5, 0.6, "12 Ta at 2.61–3.23 Å", 0.15], [-0.2, 1.5, 2.5, "10 Ta at 2.68–3.11 Å", 0.04], [-1.6, -5.6, -0.3, "13 Ta at 2.74–3.36 Å", -0.03], [-9.6, -10.2, 0.1, "14 Ta at 2.79–3.31 Å", -0.04, "between the dislocations"]]}, "structures_in_PBEsol": {"about": "Of the main states. Atoms are given in Å from the guest, with z along the line, and at the core y normal to {110}. The crystal's nearest neighbours are 2.84 Å apart. A Löwdin charge depends on its basis, and suits only a comparison of the two places.", "clean_core": {"atoms_unlike_the_crystal's_by_common_neighbour_analysis_in_2.84_ang_of_line": {"other": 3}}, "at_the_core": {"ang_from_the_core's_middle": 3.1, "clean_site's_Voronoi_volume_percent_over_the_crystal's": 0.6, "nearest_atoms": "12 Ta at 2.61–3.23 Å", "ang_off_its_site": 0.18, "host_atoms_that_moved_over_0.3_bonds": 0, "Lowdin_charge_e": 0.49, "moment_added_to_the_cell_muB": 0.0, "atoms": ["Ni 0.00 0.00 0.00", "Ta 2.47 -0.11 0.82", "Ta 1.15 2.20 -0.82", "Ta -0.21 -0.09 2.75", "Ta -0.18 -0.13 -2.75", "Ta -2.78 -0.08 -0.37", "Ta -1.46 -2.37 0.39", "Ta 1.10 -2.38 -1.28", "Ta -1.51 2.15 1.28", "Ta 1.13 -2.41 1.56", "Ta -1.52 2.19 -1.56", "Ta 2.50 -0.11 -2.02", "Ta 1.16 2.23 2.02", "Ta -1.59 -2.53 -2.49", "Ta -2.99 -0.10 2.51"]}, "in_the_perfect_crystal": {"nearest_atoms": "14 Ta at 2.79–3.29 Å", "ang_off_its_site": 0.0, "host_atoms_that_moved_over_0.3_bonds": 0, "Lowdin_charge_e": 0.5, "moment_added_to_the_cell_muB": 0.0, "atoms": ["Ni 0.00 0.00 0.00", "Ta -1.32 2.28 0.93", "Ta 2.64 0.00 0.94", "Ta 1.32 2.28 -0.94", "Ta -2.64 0.00 -0.94", "Ta 1.32 -2.28 -0.94", "Ta -1.32 -2.28 0.94", "Ta 0.00 0.00 2.81", "Ta 0.00 0.00 -2.81", "Ta 1.34 2.32 1.90", "Ta -1.34 -2.32 -1.90", "Ta -1.34 2.32 -1.90", "Ta 1.34 -2.32 1.90", "Ta -2.68 0.00 1.90", "Ta 2.68 0.00 -1.91"]}}, "run_times": ["PBEsol relaxation of the host alone in the dipole's cell, with a search for lower electronic states, in our DFT code (405 atoms): 93 s on one H100.", "a search of a defect's sites and shapes, with the learned potential PET-OMat, 2 runs (216 to 405 atoms): 63 to 75 s each on 16 vCPUs (AMD EPYC).", "PBEsol relaxation of the defect in the dipole's cell, with a search for lower electronic states, in our DFT code, 4 runs (405 atoms): 82 to 88 s each on one H100.", "PBEsol single point of the host alone in the dipole's cell, on a finer mesh, in our DFT code (405 atoms): 29 s on one H200.", "PBEsol single point of the defect in the dipole's cell, on a finer mesh, in our DFT code (405 atoms): 29 s on one H100.", "r²SCAN single point of the defect in the dipole's cell, with a search for lower electronic states, in our DFT code (405 atoms): 128 s on one H100.", "r²SCAN single point of the host alone in the dipole's cell, with a search for lower electronic states, in our DFT code (405 atoms): 117 s on one H200.", "RPBE single point of the defect in the dipole's cell, with a search for lower electronic states, in our DFT code (405 atoms): 72 s on one H100.", "RPBE single point of the host alone in the dipole's cell, with a search for lower electronic states, in our DFT code (405 atoms): 63 s on one H200.", "PBEsol relaxation of the host alone in the perfect supercell, with a search for lower electronic states, in our DFT code (216 atoms): 680 s on 16 vCPUs (AMD EPYC).", "PBEsol relaxation of the defect in the perfect supercell, with a search for lower electronic states, in our DFT code (216 atoms): 29 s on one H100.", "PBEsol single point of the host alone in the perfect supercell, on a finer mesh, in our DFT code (216 atoms): 20 s on one H200.", "PBEsol single point of the defect in the perfect supercell, on a finer mesh, in our DFT code (216 atoms): 20 s on one H100.", "r²SCAN single point of the defect in the perfect supercell, with a search for lower electronic states, in our DFT code (216 atoms): 45 s on one H100.", "r²SCAN single point of the host alone in the perfect supercell, with a search for lower electronic states, in our DFT code (216 atoms): 1,587 s on 16 vCPUs (AMD EPYC).", "RPBE single point of the defect in the perfect supercell, with a search for lower electronic states, in our DFT code (216 atoms): 26 s on one H100.", "RPBE single point of the host alone in the perfect supercell, with a search for lower electronic states, in our DFT code (216 atoms): 688 s on 16 vCPUs (AMD EPYC)."]}